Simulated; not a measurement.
{"formula": "Ni2ZnIn2", "space_group": "P-3m1", "property": "Bader charges", "method": {"name": "r²SCAN, with Bader's analysis of the density", "program": "our DFT code", "known_error": "In our tests on over 100 crystals, our DFT code's and VASP's mean charges of an element differed by 0.01 e in the median, and by about 0.3 e at most, in perchlorates, where our DFT code's match a calculation with all the electrons."}, "notes": ["A Bader charge is not an oxidation state: in a salt it's usually smaller, and in an alloy it also counts how the atoms share the space.", "Our own script averages the atoms' charges, and gives any maximum of the density on a bond between two like atoms of a non-metal or metalloid to those atoms.", "Electrons between the atoms, as in an electride, count as an atom's unless the density has a maximum there."], "values": {"mean_charges_e": {"Ni": -0.41, "Zn": 0.2, "In": 0.31}, "mean_basin_volumes_Å3": {"Ni": 13.9, "Zn": 13.7, "In": 19.4}}, "structure": {"cell": {"a": 4.177, "c": 5.326}, "sites": [["Ni", "2d", "1/3", "2/3", 0.1347], ["Zn", "1a", 0, 0, 0], ["In", "2d", "1/3", "2/3", 0.6539]], "relaxed_in": "r²SCAN", "starting_structure": "a guess, made by putting other elements into a known structure and scaling its cell"}, "ground_state": {"method": "r²SCAN", "program": "our DFT code", "energy_above_hull_meV_per_atom": 20, "magnetic_order": "none"}, "run_times": {"this_property": ["Our DFT code, r²SCAN single point with Bader charges (5 atoms, 1,152 k-points): 20 s on 4 vCPUs (Intel Xeon)."]}}